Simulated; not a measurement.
{"formula": "La2Mg3Ge6", "space_group": "Cmcm", "property": "Bader charges", "method": {"name": "r²SCAN, with Bader's analysis of the density", "program": "our DFT code", "known_error": "In our tests on over 100 crystals, our DFT code's and VASP's mean charges of an element differed by 0.01 e in the median, and by about 0.3 e at most, in perchlorates, where our DFT code's match a calculation with all the electrons."}, "notes": ["Sites are numbered by element in the order of the structure's list, and are given only where an element's atoms differ by 0.05 e or more.", "A Bader charge is not an oxidation state: in a salt it's usually smaller, and in an alloy it also counts how the atoms share the space.", "Our own script averages the atoms' charges, and gives any maximum of the density on a bond between two like atoms of a non-metal or metalloid to those atoms."], "caution": "The crystal's structure or ground state is in some doubt; see the notes after the results.", "values": {"mean_charges_e": {"La": 1.49, "Mg": 1.52, "Ge": -1.26}, "charges_of_unlike_sites_e": {"Mg1": 1.56, "Mg2": 1.5, "Ge1": -2.64, "Ge2": -2.44, "Ge3": -0.61}, "mean_basin_volumes_Å3": {"La": 23.7, "Mg": 6.9, "Ge": 29.6}}, "structure": {"cell": {"a": 6.23, "b": 25.317, "c": 6.23}, "sites": [["La", "4c", 0, 0.1121, 0.25], ["La", "4c", 0, 0.3876, 0.25], ["Mg", "4c", 0, 0.6753, 0.25], ["Mg", "8e", 0.247, 0, 0], ["Ge", "4c", 0, 0.5656, 0.25], ["Ge", "4c", 0, 0.9325, 0.25], ["Ge", "16h", 0.2015, 0.2037, 0.5486]], "relaxed_in": "r²SCAN", "starting_structure": "a guess, made by putting other elements into another crystal's structure, and relaxing or resizing it with learned potentials"}, "ground_state": {"method": "r²SCAN", "program": "our DFT code", "energy_above_hull_meV_per_atom": 4, "magnetic_order": "none"}, "notes_on_the_results": {"notes": ["The remaining notes are on the crystal's structure and ground state.", "In r²SCAN, a gap as narrow as this crystal's is often half the real one, or less."]}, "run_times": {"this_property": ["Our DFT code, r²SCAN single point with Bader charges (22 atoms, 72 k-points): 1.9 min on 4 vCPUs (Intel Xeon)."]}}